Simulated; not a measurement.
{"material": "I-42m Cu₂ZnGeS₄(110) on P6₃/mmc LiO(11-20)", "family": "junctions of semiconductors and insulators", "design": {"substrate": "LiO", "film": "Cu2ZnGeS4", "fit": 1}, "method": "One abrupt interface between two stoichiometric slabs in vacuum, at 0 K, with the film strained to the substrate. Indices are on the axes of each space group's standard setting. Each crystal was relaxed beforehand in r²SCAN+rVV10 in VASP. The learned potential PET-MAD ranked its faces and endings, and with D3 chose the arrangement, and but for magnetic metals and some other magnets set the film's thinning and inner displacements and each slab's far face, which DFT holds as they are. r²SCAN+rVV10 in our DFT code (PAW, 480 eV, dipole correction) relaxed up to 6 Å on each side of the interface, and the same atoms of each slab alone, for up to three pairs of endings. The values are those of the pair with the highest work of separation less the cost of its two cuts, which is the potential's less what the bare slabs gain in DFT. Band edges are those of the unstrained bulk crystals in HSE06, plus any spin–orbit shift from r²SCAN in VASP, lined up by the atoms' potentials in each slab's middle, and followed to the interface along any field there.", "check_against_measurements": {"summary": "The valence offsets were compared with published measurements on 103 pairs, whatever face was measured, and the conduction offsets on 40, many of them derived from measured gaps. They were 0.91 and 0.93 eV off (root mean square). Half of the valence offsets were within 0.38 eV, but 19 missed by over 1 eV, and the worst by 3.9 eV. Sorted afterwards, those with a face that is said to be made neutral by a partly filled plane, or with a warning of a field, did no better than predicting no change, and those with a gap of over 6 eV were about 1.2 eV off. The work and the dipole are unchecked. About a fifth of the library was added after this comparison: most of its magnets, ordered alloys and semimetals, every crystal of over 24 atoms, and those with Pr, Nd or a noble gas.", "properties": {"valence offset": {"bar": "missed, with a mean error in a change of 0.92 eV, against a bar of 0.35 and 1.76 for predicting no change", "least_change_taken_as_resolved": "0.95 eV"}, "conduction offset": {"bar": "missed, with a mean error in a change of 0.70 eV, against a bar of 0.35 and 1.42 for predicting no change", "least_change_taken_as_resolved": "0.95 eV"}}}, "known_limit": "Our DFT code often warns that a k-mesh, which is shifted off Γ, lacks the crystal's symmetry. For 107 bulk crystals with that warning, the HSE06 gaps were within 0.1 eV of VASP's. Its effect on the slabs is untested.", "warnings": ["Nothing tests how far the two crystals would react in time, or whether this interface could be grown. Other faces, endings or oxygen contents can give very different values."], "caution": "Some of these results are doubtful; see the notes after them.", "substrate": {"formula": "LiO", "space_group": "P6_3/mmc", "lattice_lengths_A": [3.1, 3.1, 7.562], "face": "(11-20)", "cells_in_the_ending": 1, "outer_planes_before_relaxing": "Li₄O₄, Li₄O₄ at 1.6 Å", "on_the_relaxed_bare_face": "each element's outermost atom lies at a depth of 0.0 Å for Li and 0.1 Å for O", "hse06_gap_eV": 4.36, "r2scan_rvv10_gap_without_spin_orbit_coupling_eV": 2.72, "spin_orbit_coupling_included": false, "bare_ionisation_energy_eV": 6.09, "bare_electron_affinity_eV": 1.73}, "film": {"formula": "Cu2ZnGeS4", "space_group": "I-42m", "lattice_lengths_A": [5.262, 5.262, 10.58], "face": "(110)", "cells_in_the_ending": 1, "outer_planes_before_relaxing": "CuS, ZnGeS₂ at 1.9 Å (the cut goes through a plane of Cu₂S₂, and leaves it partly filled, with CuS)", "on_the_relaxed_bare_face": "each element's outermost atom lies at a depth of 0.0 Å for S, 0.8 Å for Cu, 1.9 Å for Ge and 2.4 Å for Zn", "note": "The lattice lengths are the unstrained crystal's, and the bare levels the strained film's.", "hse06_gap_eV": 1.66, "r2scan_rvv10_gap_without_spin_orbit_coupling_eV": 0.8, "spin_orbit_coupling_included": true, "bare_ionisation_energy_eV": 6.16, "bare_electron_affinity_eV": 4.49}, "fit": "2 cells of Cu₂ZnGeS₄(110) on 2 of LiO(11-20), with [1-10] along [0001], in 81.2 Å² and 272 atoms; the film is strained by +1.6% and +1.5% in the plane and −1.2% along its normal", "values": {"valence_offset_eV": 0.78, "conduction_offset_eV": -1.92, "work_of_separation_J_per_m2": 0.56, "shortest_distance_across_A": 1.91, "interface_dipole_eV": 0.85, "alignment": "straddling (type I), with the lower conduction edge in Cu₂ZnGeS₄ and the higher valence edge in Cu₂ZnGeS₄"}, "standard_errors": {}, "definitions": {"valence_offset_eV": "The film's valence edge less the substrate's.", "conduction_offset_eV": "The film's conduction edge less the substrate's.", "work_of_separation_J_per_m2": "The energy to part the interface into two relaxed slabs, with the film still strained.", "shortest_distance_across_A": "The shortest distance between an atom of the substrate and one of the film.", "interface_dipole_eV": "How far joining raises the film's levels against the substrate's, from where a common vacuum level puts them."}, "search": ["the learned potential PET-MAD, with D3's dispersion, relaxed 32 placings, and has a work of separation of 0.68 J/m² for this one", "LiO ends, before relaxing and in one cell of its face, in Li₄O₄, Li₄O₄ at 1.6 Å", "Cu₂ZnGeS₄ ends, before relaxing and in one cell of its face, in CuS, ZnGeS₂ at 1.9 Å (the cut goes through a plane of Cu₂S₂, and leaves it partly filled, with CuS)"], "other_endings": [], "bonding": "shortest distance across 1.91 Å (Cu–O, the film's atom first); contacts within 1.17 times their covalent radii and 0.7 Å of both atoms' shortest: Cu–O 2.5 per nm² at 1.91–1.98 Å, S–Li 6.2 per nm² at 2.46–2.70 Å", "structure": {"cell_A": [[0.0, 7.562, 0.0], [-10.74, 0.0, 0.0], [0.0, 0.0, 53.76]], "symbols": "Li Li Li Li O O O O Li Li Li Li O O O O Li Li Li Li O O O O Li Li Li Li O O O O Li Li Li Li O O O O Li Li Li Li O O O O Li Li Li Li O O O O Li Li Li Li O O O O Li Li Li Li O O O O Li Li Li Li O O O O Li Li Li Li O O O O Li Li Li Li O O O O Li Li Li Li O O O O Li Li Li Li O O O O Li Li Li Li O O O O Li Li Li Li O O O O Li Li Li Li O O O O Li Li Li Li O O O O Li Li Li Li O O O O Li Li Li Li O O O O Li Li Li Li O O O O Li Li Li Li O O O O Cu S Zn Ge S S S Cu Cu S Zn Ge S S S Cu Cu S Zn Ge S S S Cu Cu S Zn Ge S S S Cu Cu S Zn Ge S S S Cu Cu S Zn Ge S S S Cu Cu S Zn Ge S S S Cu Cu S Zn Ge S S S Cu Cu S Zn Ge S S S Cu Cu S Zn Ge S S S Cu Cu S Zn Ge S S S Cu Cu S Zn Ge S S S Cu", "substrate_atoms": 176, "positions_from_the_learned_potential_A": [[-0.0, 0.0, 7.42], [-10.74, 3.78, 7.42], [-2.13, 1.89, 7.21], [-3.23, 5.67, 7.21], [-1.57, 4.91, 7.26], [-3.79, 2.65, 7.25], [-3.79, 1.13, 7.26], [-1.57, 6.43, 7.25], [-2.69, 0.0, 8.72], [-2.68, 3.78, 8.73], [-4.55, 1.89, 8.8], [-0.81, 5.67, 8.8], [-4.36, 4.91, 8.69], [-1.0, 2.65, 8.69], [-1.01, 1.13, 8.69], [-4.36, 6.43, 8.69], [-0.0, 0.0, 10.36], [-0.0, 3.78, 10.36], [-1.83, 1.89, 10.3], [-3.54, 5.67, 10.3], [-1.75, 4.91, 10.31], [-3.61, 2.66, 10.31], [-3.61, 1.13, 10.31], [-1.76, 6.44, 10.31], [-2.69, 0.0, 11.84], [-2.69, 3.78, 11.84], [-4.48, 1.89, 11.84], [-0.9, 5.67, 11.84], [-4.48, 4.9, 11.84], [-0.9, 2.66, 11.84], [-0.9, 1.12, 11.84], [-4.48, 6.44, 11.84], [-0.0, 0.0, 13.39], [-0.0, 3.78, 13.39], [-1.79, 1.89, 13.39], [-3.58, 5.67, 13.39], [-1.79, 4.9, 13.39], [-3.58, 2.66, 13.39], [-3.58, 1.12, 13.39], [-1.79, 6.44, 13.39], [-2.69, 0.0, 14.94], [-2.69, 3.78, 14.94], [-4.48, 1.89, 14.94], [-0.9, 5.67, 14.94], [-4.48, 4.9, 14.94], [-0.9, 2.66, 14.94], [-0.9, 1.12, 14.94], [-4.48, 6.44, 14.94], [-0.0, 0.0, 16.49], [-0.0, 3.78, 16.49], [-1.79, 1.89, 16.49], [-3.58, 5.67, 16.49], [-1.79, 4.9, 16.49], [-3.58, 2.66, 16.49], [-3.58, 1.12, 16.49], [-1.79, 6.44, 16.49], [-2.69, 0.0, 18.04], [-2.69, 3.78, 18.04], [-4.48, 1.89, 18.04], [-0.9, 5.67, 18.04], [-4.48, 4.9, 18.04], [-0.9, 2.66, 18.04], [-0.9, 1.12, 18.04], [-4.48, 6.44, 18.04], [-0.0, 0.01, 19.55], [-10.73, 3.76, 19.56], [-1.8, 1.9, 19.6], [-3.56, 5.68, 19.59], [-1.78, 4.91, 19.57], [-3.59, 2.67, 19.54], [-3.59, 1.14, 19.54], [-1.77, 6.44, 19.54], [-2.68, 0.05, 21.1], [-2.73, 3.77, 21.14], [-4.52, 1.93, 21.04], [-0.83, 5.67, 21.05], [-4.45, 4.94, 21.17], [-0.95, 2.64, 21.19], [-0.93, 1.12, 21.18], [-4.45, 6.47, 21.14], [-5.28, 0.21, 22.51], [-5.37, 3.64, 22.66], [-1.99, 1.87, 22.68], [-3.45, 5.81, 22.61], [-1.83, 4.92, 22.53], [-3.65, 2.67, 22.54], [-3.63, 1.16, 22.48], [-1.74, 6.44, 22.48], [-5.37, 0.0, 7.42], [-5.37, 3.78, 7.42], [-7.5, 1.89, 7.21], [-8.6, 5.67, 7.21], [-6.94, 4.91, 7.26], [-9.16, 2.65, 7.25], [-9.16, 1.13, 7.26], [-6.94, 6.43, 7.25], [-8.06, 0.0, 8.72], [-8.05, 3.78, 8.73], [-9.92, 1.89, 8.8], [-6.18, 5.67, 8.8], [-9.73, 4.91, 8.69], [-6.37, 2.65, 8.69], [-6.38, 1.13, 8.69], [-9.73, 6.43, 8.69], [-5.37, 0.0, 10.36], [-5.37, 3.78, 10.36], [-7.2, 1.89, 10.3], [-8.91, 5.67, 10.3], [-7.12, 4.91, 10.31], [-8.98, 2.66, 10.31], [-8.98, 1.13, 10.31], [-7.13, 6.44, 10.31], [-8.06, 0.0, 11.84], [-8.06, 3.78, 11.84], [-9.85, 1.89, 11.84], [-6.27, 5.67, 11.84], [-9.85, 4.9, 11.84], [-6.27, 2.66, 11.84], [-6.27, 1.12, 11.84], [-9.85, 6.44, 11.84], [-5.37, 0.0, 13.39], [-5.37, 3.78, 13.39], [-7.16, 1.89, 13.39], [-8.95, 5.67, 13.39], [-7.16, 4.9, 13.39], [-8.95, 2.66, 13.39], [-8.95, 1.12, 13.39], [-7.16, 6.44, 13.39], [-8.06, 0.0, 14.94], [-8.06, 3.78, 14.94], [-9.85, 1.89, 14.94], [-6.27, 5.67, 14.94], [-9.85, 4.9, 14.94], [-6.27, 2.66, 14.94], [-6.27, 1.12, 14.94], [-9.85, 6.44, 14.94], [-5.37, 0.0, 16.49], [-5.37, 3.78, 16.49], [-7.16, 1.89, 16.49], [-8.95, 5.67, 16.49], [-7.16, 4.9, 16.49], [-8.95, 2.66, 16.49], [-8.95, 1.12, 16.49], [-7.16, 6.44, 16.49], [-8.06, 0.0, 18.04], [-8.06, 3.78, 18.04], [-9.85, 1.89, 18.04], [-6.27, 5.67, 18.04], [-9.85, 4.9, 18.04], [-6.27, 2.66, 18.04], [-6.27, 1.12, 18.04], [-9.85, 6.44, 18.04], [-5.38, 7.54, 19.57], [-5.39, 3.81, 19.56], [-7.18, 1.88, 19.6], [-8.92, 5.67, 19.6], [-7.14, 4.9, 19.58], [-8.97, 2.64, 19.57], [-8.97, 1.11, 19.57], [-7.14, 6.43, 19.6], [-8.07, 0.01, 21.22], [-8.07, 3.74, 21.16], [-9.88, 1.84, 21.11], [-6.24, 5.64, 21.15], [-9.78, 4.88, 21.17], [-6.34, 2.65, 21.2], [-6.34, 1.14, 21.17], [-9.76, 6.39, 21.21], [-10.7, 7.45, 22.63], [-10.63, 3.74, 22.53], [-7.43, 1.95, 22.75], [-8.75, 5.54, 22.81], [-7.01, 4.86, 22.69], [-9.12, 2.6, 22.62], [-9.08, 1.08, 22.67], [-6.98, 6.4, 22.73], [-6.75, 4.06, 45.8], [-5.26, 5.34, 46.55], [-9.15, 5.4, 44.13], [-4.19, 5.19, 44.68], [-8.07, 7.28, 44.72], [-8.23, 3.31, 44.49], [-5.47, 5.29, 42.78], [-6.87, 7.11, 42.79], [-6.76, 3.41, 42.7], [-0.15, 5.26, 42.65], [-4.12, 5.26, 40.88], [-9.49, 5.26, 40.88], [-8.15, 3.44, 40.87], [-8.15, 7.09, 40.88], [-0.13, 5.26, 39.09], [-6.79, 3.37, 39.04], [-6.79, 7.15, 39.04], [-5.5, 5.26, 38.99], [-9.49, 5.26, 37.2], [-4.12, 5.26, 37.2], [-8.15, 7.22, 37.2], [-8.15, 3.31, 37.2], [-5.5, 5.26, 35.41], [-6.79, 7.15, 35.36], [-6.79, 3.37, 35.36], [-0.13, 5.26, 35.31], [-4.12, 5.26, 33.53], [-9.49, 5.26, 33.53], [-8.15, 3.44, 33.52], [-8.15, 7.09, 33.52], [-0.13, 5.26, 31.74], [-6.79, 3.37, 31.69], [-6.79, 7.15, 31.68], [-5.5, 5.26, 31.64], [-9.5, 5.26, 29.85], [-4.09, 5.26, 29.89], [-8.16, 7.22, 29.86], [-8.15, 3.31, 29.83], [-5.46, 5.26, 28.1], [-6.67, 7.21, 28.12], [-6.84, 3.33, 27.94], [-0.16, 5.28, 28.0], [-9.06, 1.57, 26.59], [-9.46, 5.25, 26.28], [-8.06, 3.52, 26.03], [-8.07, 7.07, 26.31], [-10.59, 5.54, 24.47], [-1.79, 4.38, 24.41], [-1.38, 0.28, 45.8], [-10.63, 1.56, 46.55], [-3.78, 1.62, 44.13], [-9.56, 1.41, 44.68], [-2.7, 3.5, 44.72], [-2.86, 7.09, 44.49], [-0.1, 1.5, 42.78], [-1.5, 3.33, 42.79], [-1.39, 7.19, 42.7], [-5.52, 1.47, 42.65], [-9.49, 1.48, 40.88], [-4.12, 1.48, 40.88], [-2.78, 7.22, 40.87], [-2.78, 3.31, 40.88], [-5.5, 1.48, 39.09], [-1.42, 7.15, 39.04], [-1.42, 3.37, 39.04], [-0.13, 1.48, 38.99], [-4.12, 1.48, 37.2], [-9.49, 1.48, 37.2], [-2.78, 3.44, 37.2], [-2.78, 7.09, 37.2], [-0.13, 1.48, 35.41], [-1.42, 3.37, 35.36], [-1.42, 7.15, 35.36], [-5.5, 1.48, 35.31], [-9.49, 1.48, 33.53], [-4.12, 1.48, 33.53], [-2.78, 7.22, 33.52], [-2.78, 3.31, 33.52], [-5.5, 1.48, 31.74], [-1.42, 7.15, 31.69], [-1.42, 3.37, 31.68], [-0.13, 1.48, 31.64], [-4.07, 1.48, 29.87], [-9.51, 1.48, 29.85], [-2.74, 3.44, 29.83], [-2.74, 7.08, 29.8], [-0.13, 1.47, 28.02], [-1.45, 3.38, 27.92], [-1.58, 7.12, 27.79], [-5.42, 1.53, 28.01], [-3.72, 5.41, 26.63], [-4.26, 1.51, 26.04], [-2.8, 7.34, 25.84], [-2.78, 3.36, 26.04], [-5.85, 1.62, 24.57], [-7.0, 7.25, 24.44]], "relaxed_positions_A": [[-0.0, 0.0, 7.42], [-10.74, 3.78, 7.42], [-2.13, 1.89, 7.21], [-3.23, 5.67, 7.21], [-1.57, 4.91, 7.26], [-3.79, 2.65, 7.25], [-3.79, 1.13, 7.26], [-1.57, 6.43, 7.25], [-2.69, 0.0, 8.72], [-2.68, 3.78, 8.73], [-4.55, 1.89, 8.8], [-0.81, 5.67, 8.8], [-4.36, 4.91, 8.69], [-1.0, 2.65, 8.69], [-1.01, 1.13, 8.69], [-4.36, 6.43, 8.69], [-0.0, 0.0, 10.36], [-0.0, 3.78, 10.36], [-1.83, 1.89, 10.3], [-3.54, 5.67, 10.3], [-1.75, 4.91, 10.31], [-3.61, 2.66, 10.31], [-3.61, 1.13, 10.31], [-1.76, 6.44, 10.31], [-2.69, 0.0, 11.84], [-2.69, 3.78, 11.84], [-4.48, 1.89, 11.84], [-0.9, 5.67, 11.84], [-4.48, 4.9, 11.84], [-0.9, 2.66, 11.84], [-0.9, 1.12, 11.84], [-4.48, 6.44, 11.84], [0.0, 0.0, 13.39], [0.0, 3.78, 13.39], [-1.79, 1.89, 13.39], [-3.58, 5.67, 13.39], [-1.79, 4.9, 13.39], [-3.58, 2.66, 13.39], [-3.58, 1.12, 13.39], [-1.79, 6.44, 13.39], [-2.69, 0.0, 14.94], [-2.69, 3.78, 14.94], [-4.48, 1.89, 14.94], [-0.9, 5.67, 14.94], [-4.48, 4.9, 14.94], [-0.9, 2.66, 14.94], [-0.9, 1.12, 14.94], [-4.48, 6.44, 14.94], [0.0, 0.0, 16.49], [0.0, 3.78, 16.49], [-1.79, 1.89, 16.49], [-3.58, 5.67, 16.49], [-1.79, 4.9, 16.49], [-3.58, 2.66, 16.49], [-3.58, 1.12, 16.49], [-1.79, 6.44, 16.49], [-2.69, 0.0, 18.04], [-2.69, 3.78, 18.04], [-4.48, 1.89, 18.04], [-0.9, 5.67, 18.04], [-4.48, 4.9, 18.04], [-0.9, 2.66, 18.04], [-0.9, 1.12, 18.04], [-4.48, 6.44, 18.04], [0.0, 0.01, 19.57], [-10.73, 3.76, 19.57], [-1.8, 1.9, 19.6], [-3.56, 5.67, 19.6], [-1.77, 4.91, 19.57], [-3.59, 2.67, 19.55], [-3.59, 1.14, 19.54], [-1.76, 6.43, 19.55], [-2.68, 0.04, 21.11], [-2.73, 3.76, 21.17], [-4.52, 1.92, 21.05], [-0.84, 5.66, 21.08], [-4.45, 4.94, 21.18], [-0.95, 2.63, 21.19], [-0.93, 1.11, 21.2], [-4.45, 6.47, 21.15], [-5.3, 0.19, 22.52], [-5.36, 3.67, 22.62], [-1.99, 1.86, 22.69], [-3.46, 5.8, 22.62], [-1.84, 4.9, 22.59], [-3.65, 2.66, 22.56], [-3.64, 1.15, 22.49], [-1.73, 6.42, 22.51], [-5.37, 0.0, 7.42], [-5.37, 3.78, 7.42], [-7.5, 1.89, 7.21], [-8.6, 5.67, 7.21], [-6.94, 4.91, 7.26], [-9.16, 2.65, 7.25], [-9.16, 1.13, 7.26], [-6.94, 6.43, 7.25], [-8.06, 0.0, 8.72], [-8.05, 3.78, 8.73], [-9.92, 1.89, 8.8], [-6.18, 5.67, 8.8], [-9.73, 4.91, 8.69], [-6.37, 2.65, 8.69], [-6.38, 1.13, 8.69], [-9.73, 6.43, 8.69], [-5.37, 0.0, 10.36], [-5.37, 3.78, 10.36], [-7.2, 1.89, 10.3], [-8.91, 5.67, 10.3], [-7.12, 4.91, 10.31], [-8.98, 2.66, 10.31], [-8.98, 1.13, 10.31], [-7.13, 6.44, 10.31], [-8.06, 0.0, 11.84], [-8.06, 3.78, 11.84], [-9.85, 1.89, 11.84], [-6.27, 5.67, 11.84], [-9.85, 4.9, 11.84], [-6.27, 2.66, 11.84], [-6.27, 1.12, 11.84], [-9.85, 6.44, 11.84], [-5.37, 0.0, 13.39], [-5.37, 3.78, 13.39], [-7.16, 1.89, 13.39], [-8.95, 5.67, 13.39], [-7.16, 4.9, 13.39], [-8.95, 2.66, 13.39], [-8.95, 1.12, 13.39], [-7.16, 6.44, 13.39], [-8.06, 0.0, 14.94], [-8.06, 3.78, 14.94], [-9.85, 1.89, 14.94], [-6.27, 5.67, 14.94], [-9.85, 4.9, 14.94], [-6.27, 2.66, 14.94], [-6.27, 1.12, 14.94], [-9.85, 6.44, 14.94], [-5.37, 0.0, 16.49], [-5.37, 3.78, 16.49], [-7.16, 1.89, 16.49], [-8.95, 5.67, 16.49], [-7.16, 4.9, 16.49], [-8.95, 2.66, 16.49], [-8.95, 1.12, 16.49], [-7.16, 6.44, 16.49], [-8.06, 0.0, 18.04], [-8.06, 3.78, 18.04], [-9.85, 1.89, 18.04], [-6.27, 5.67, 18.04], [-9.85, 4.9, 18.04], [-6.27, 2.66, 18.04], [-6.27, 1.12, 18.04], [-9.85, 6.44, 18.04], [-5.38, 7.55, 19.58], [-5.38, 3.81, 19.57], [-7.19, 1.88, 19.6], [-8.92, 5.67, 19.61], [-7.14, 4.91, 19.58], [-8.97, 2.64, 19.57], [-8.97, 1.12, 19.58], [-7.14, 6.43, 19.6], [-8.06, 0.02, 21.24], [-8.07, 3.75, 21.17], [-9.88, 1.84, 21.13], [-6.23, 5.66, 21.15], [-9.78, 4.88, 21.19], [-6.35, 2.66, 21.2], [-6.34, 1.14, 21.18], [-9.75, 6.4, 21.22], [-10.69, 7.47, 22.62], [-10.66, 3.74, 22.54], [-7.42, 1.98, 22.77], [-8.74, 5.55, 22.81], [-7.01, 4.88, 22.69], [-9.12, 2.61, 22.63], [-9.07, 1.09, 22.69], [-6.98, 6.42, 22.74], [-6.74, 4.07, 45.88], [-5.25, 5.35, 46.63], [-9.14, 5.4, 44.2], [-4.18, 5.2, 44.76], [-8.06, 7.29, 44.8], [-8.22, 3.32, 44.56], [-5.46, 5.29, 42.86], [-6.86, 7.12, 42.87], [-6.75, 3.42, 42.78], [-0.14, 5.26, 42.72], [-4.11, 5.27, 40.95], [-9.48, 5.27, 40.95], [-8.14, 3.44, 40.95], [-8.14, 7.1, 40.95], [-0.12, 5.27, 39.17], [-6.78, 3.38, 39.11], [-6.78, 7.16, 39.11], [-5.49, 5.27, 39.06], [-9.48, 5.27, 37.28], [-4.11, 5.27, 37.28], [-8.14, 7.22, 37.27], [-8.14, 3.32, 37.27], [-5.49, 5.27, 35.49], [-6.78, 7.16, 35.44], [-6.78, 3.38, 35.43], [-0.12, 5.27, 35.39], [-4.11, 5.27, 33.6], [-9.48, 5.27, 33.6], [-8.14, 3.44, 33.6], [-8.14, 7.1, 33.6], [-0.12, 5.27, 31.81], [-6.78, 3.38, 31.76], [-6.78, 7.16, 31.76], [-5.49, 5.27, 31.71], [-9.49, 5.27, 29.92], [-4.09, 5.26, 29.95], [-8.14, 7.22, 29.93], [-8.14, 3.32, 29.9], [-5.46, 5.27, 28.15], [-6.67, 7.21, 28.17], [-6.82, 3.35, 28.01], [-0.17, 5.28, 28.07], [-9.07, 1.57, 26.63], [-9.46, 5.26, 26.34], [-8.06, 3.52, 26.11], [-8.07, 7.07, 26.37], [-10.59, 5.57, 24.53], [-1.78, 4.42, 24.5], [-1.37, 0.29, 45.88], [-10.62, 1.56, 46.63], [-3.77, 1.62, 44.2], [-9.55, 1.42, 44.76], [-2.69, 3.51, 44.8], [-2.85, 7.1, 44.56], [-0.09, 1.51, 42.86], [-1.49, 3.34, 42.87], [-1.38, 7.2, 42.78], [-5.51, 1.48, 42.72], [-9.48, 1.49, 40.95], [-4.11, 1.49, 40.95], [-2.77, 7.22, 40.95], [-2.77, 3.32, 40.95], [-5.49, 1.48, 39.17], [-1.41, 7.16, 39.11], [-1.41, 3.38, 39.11], [-0.12, 1.49, 39.06], [-4.11, 1.49, 37.28], [-9.48, 1.49, 37.28], [-2.77, 3.44, 37.27], [-2.77, 7.1, 37.27], [-0.12, 1.48, 35.49], [-1.41, 3.38, 35.44], [-1.41, 7.16, 35.43], [-5.49, 1.49, 35.39], [-9.48, 1.49, 33.6], [-4.11, 1.49, 33.6], [-2.77, 7.22, 33.6], [-2.77, 3.32, 33.6], [-5.49, 1.48, 31.81], [-1.41, 7.16, 31.76], [-1.41, 3.38, 31.76], [-0.12, 1.49, 31.71], [-4.07, 1.48, 29.94], [-9.5, 1.49, 29.92], [-2.74, 3.44, 29.9], [-2.73, 7.09, 29.87], [-0.13, 1.47, 28.09], [-1.43, 3.36, 28.01], [-1.55, 7.13, 27.87], [-5.42, 1.54, 28.07], [-3.71, 5.38, 26.66], [-4.28, 1.51, 26.1], [-2.8, 7.33, 25.94], [-2.74, 3.35, 26.11], [-5.87, 1.57, 24.62], [-7.08, 7.21, 24.47]], "largest_force_eV_per_A": 0.052}, "notes_on_the_results": {"warnings": ["Cu₂ZnGeS₄'s bare levels, and so the dipole, are those of its partly filled plane, and may be far from a real surface's. So may the line-up, where the crystals hardly bond."]}, "run_times": ["structure search with the learned potential PET-MAD and D3 (272 atoms): 555 s on 16 vCPUs (AMD EPYC).", "r²SCAN+rVV10 potentials and edges of a bulk crystal in our DFT code, 2 runs (8 atoms): 4 to 7 s each on 16 vCPUs (AMD EPYC).", "HSE06 band edges of a bulk crystal in our DFT code, 2 runs (8 atoms): 3 to 18 s each on 16 vCPUs (AMD EPYC).", "r²SCAN+rVV10 relaxation of a slab in our DFT code, 3 runs (96 to 272 atoms): 99 to 999 s each on 16 vCPUs (Intel Xeon).", "r²SCAN+rVV10 single point of a slab in our DFT code, 3 runs (96 to 272 atoms): 112 to 395 s each on 16 vCPUs (Intel Xeon)."]}